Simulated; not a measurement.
{"formula": "Y2Zn7In", "space_group": "P-4m2", "property": "plasma frequency and Fermi velocity", "method": {"name": "r²SCAN", "program": "The DFT code and BoltzTraP2 26.3.1", "known_error": "In our tests on 28 metals, its plasma frequencies missed the measured ones by 13% in the median and were mostly too high, most of all in the magnets Fe and FeSn, at 1.7 and 2.6 times the measured."}, "notes": ["BoltzTraP2 interpolated the bands from 1768 irreducible k-points. The sums over the Fermi surface are at 300 K, without spin–orbit coupling. The plasma frequency is Drude's, unscreened. All electrons are taken to have one mean free path λ, which isn't calculated. Correlations that make electrons heavier are left out."], "values": {"plasma_frequency_eV": 5.75, "rms_fermi_velocity_1e5_m_per_s": 7.36, "resistivity_times_mean_free_path_1e-16_ohm_m2": 11.7, "lowest_plasma_frequency_eV": 5.3, "highest_plasma_frequency_eV": 5.97, "resistivity_times_mean_free_path_along_best_axis_1e-16_ohm_m2": 10.9, "resistivity_times_mean_free_path_along_worst_axis_1e-16_ohm_m2": 13.7}, "structure": {"cell": {"a": 4.171, "c": 10.648}, "sites": [["Y", "2g", 0, 0.5, 0.2379], ["Zn", "1a", 0, 0, 0], ["Zn", "1b", 0.5, 0.5, 0], ["Zn", "1c", 0.5, 0.5, 0.5], ["Zn", "2g", 0, 0.5, 0.6502], ["Zn", "2g", 0, 0.5, 0.8728], ["In", "1d", 0, 0, 0.5]], "relaxed_in": "r²SCAN", "starting_structure": "a guess, made by putting other elements into a known structure and scaling its cell"}, "ground_state": {"method": "r²SCAN", "program": "dft", "energy_above_hull_meV_per_atom": 36, "magnetic_order": "none"}, "notes_on_the_results": {"notes": ["The plasma frequency is 5.97 eV in the ab plane and 5.30 along c, with a root mean square of 5.75. On their own k-mesh, these sums have 0.43 states per eV and atom at the Fermi level.", "The resistivity times λ is 10.9 × 10⁻¹⁶ Ω m² in the ab plane and 13.7 along c, with a harmonic mean of 11.7."]}, "run_times": {"this_property": ["r²SCAN single point with band energies (10 atoms, 256 k-points, bands at 50 k-points): 38 s on 4 vCPUs (Intel Xeon).", "r²SCAN single point with band energies, 8 runs (10 atoms, 256 k-points): from 14 s (bands at 276 k-points) to 62 s (bands at 1,768 k-points) on 16 vCPUs (Intel Xeon), summing to 4.6 min.", "BoltzTraP2, band interpolation and Boltzmann transport, 5 runs (10 atoms, 6 bands): from 8 s (50 irreducible k-points) to 26 s (1,768 irreducible k-points) on 4 vCPUs (AMD EPYC), summing to 64 s.", "Together these used 81 vCPU-minutes."]}}